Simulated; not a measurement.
{"material": "P-3m1 TiS₂(0001) on P-4m2 AlInAs₂(112) [zincblende (110)]", "family": "junctions of semiconductors and insulators", "design": {"substrate": "AlInAs2", "film": "TiS2", "fit": 1}, "method": "One abrupt interface between two stoichiometric slabs in vacuum, at 0 K, with the film strained to the substrate. Indices are on the axes of each space group's standard setting. Each crystal was relaxed beforehand in r²SCAN+rVV10 in VASP. The learned potential PET-MAD ranked its faces and endings, and with D3 chose the arrangement, and but for magnetic metals and some other magnets set the film's thinning and inner displacements and each slab's far face, which DFT holds as they are. r²SCAN+rVV10 in our DFT code (PAW, 480 eV, dipole correction) relaxed up to 6 Å on each side of the interface, and the same atoms of each slab alone, for up to three pairs of endings. The values are those of the pair with the highest work of separation less the cost of its two cuts, which is the potential's less what the bare slabs gain in DFT. Band edges are those of the unstrained bulk crystals in HSE06, plus any spin–orbit shift from r²SCAN in VASP, lined up by the atoms' potentials in each slab's middle, and followed to the interface along any field there.", "check_against_measurements": {"summary": "The valence offsets were compared with published measurements on 103 pairs, whatever face was measured, and the conduction offsets on 40, many of them derived from measured gaps. They were 0.91 and 0.93 eV off (root mean square). Half of the valence offsets were within 0.38 eV, but 19 missed by over 1 eV, and the worst by 3.9 eV. Sorted afterwards, those with a face that is said to be made neutral by a partly filled plane, or with a warning of a field, did no better than predicting no change, and those with a gap of over 6 eV were about 1.2 eV off. The work and the dipole are unchecked. About a fifth of the library was added after this comparison: most of its magnets, ordered alloys and semimetals, every crystal of over 24 atoms, and those with Pr, Nd or a noble gas.", "properties": {"valence offset": {"bar": "missed, with a mean error in a change of 0.92 eV, against a bar of 0.35 and 1.76 for predicting no change", "least_change_taken_as_resolved": "0.95 eV"}, "conduction offset": {"bar": "missed, with a mean error in a change of 0.70 eV, against a bar of 0.35 and 1.42 for predicting no change", "least_change_taken_as_resolved": "0.95 eV"}}}, "warnings": ["AlInAs₂ is a small ordered cell, which stands for a crystal whose mixed atoms are usually disordered. Its gap and band edges may differ from a random one's by a few tenths of an eV.", "Nothing tests how far the two crystals would react in time, or whether this interface could be grown. Other faces, endings or oxygen contents can give very different values."], "caution": "Some of these results are doubtful; see the notes after them.", "substrate": {"formula": "AlInAs2", "space_group": "P-4m2", "lattice_lengths_A": [4.14, 4.14, 5.898], "face": "(112)", "cells_in_the_ending": 1, "outer_planes_before_relaxing": "AlInAs₂, AlInAs₂ at 2.2 Å", "on_the_relaxed_bare_face": "each element's outermost atom lies at a depth of 0.0 Å for As, 0.7 Å for In and 0.8 Å for Al", "hse06_gap_eV": 1.4, "r2scan_rvv10_gap_without_spin_orbit_coupling_eV": 1.22, "spin_orbit_coupling_included": true, "bare_ionisation_energy_eV": 5.35, "bare_electron_affinity_eV": 3.95}, "film": {"formula": "TiS2", "space_group": "P-3m1", "lattice_lengths_A": [3.412, 3.412, 5.724], "face": "(0001)", "cells_in_the_ending": 1, "outer_planes_before_relaxing": "S, Ti at 1.4 Å, S at 2.8 Å", "on_the_relaxed_bare_face": "each element's outermost atom lies at a depth of 0.0 Å for S and 1.4 Å for Ti", "note": "The lattice lengths are the unstrained crystal's, and the bare levels the strained film's.", "hse06_gap_eV": 0.61, "r2scan_rvv10_gap_without_spin_orbit_coupling_eV": 0.12, "spin_orbit_coupling_included": false, "bare_ionisation_energy_eV": 6.18, "bare_electron_affinity_eV": 5.57}, "fit": "10 cells of TiS₂(0001) on 2 of AlInAs₂(112), with [1-100] along [1-10], in 97.3 Å² and 208 atoms; the film is strained by −0.9% and −2.6% in the plane and +2.0% along its normal", "values": {"valence_offset_eV": 0.47, "conduction_offset_eV": -0.32, "work_of_separation_J_per_m2": 0.33, "shortest_distance_across_A": 2.31, "interface_dipole_eV": 1.3, "alignment": "straddling (type I), with the lower conduction edge in TiS₂ and the higher valence edge in TiS₂"}, "standard_errors": {}, "definitions": {"valence_offset_eV": "The film's valence edge less the substrate's.", "conduction_offset_eV": "The film's conduction edge less the substrate's.", "work_of_separation_J_per_m2": "The energy to part the interface into two relaxed slabs, with the film still strained.", "shortest_distance_across_A": "The shortest distance between an atom of the substrate and one of the film.", "interface_dipole_eV": "How far joining raises the film's levels against the substrate's, from where a common vacuum level puts them."}, "search": ["the learned potential PET-MAD, with D3's dispersion, relaxed 32 placings, and has a work of separation of 0.42 J/m² for this one", "AlInAs₂ ends, before relaxing and in one cell of its face, in AlInAs₂, AlInAs₂ at 2.2 Å", "TiS₂ ends, before relaxing and in one cell of its face, in S, Ti at 1.4 Å, S at 2.8 Å", "AlInAs₂'s indices are on its ordered cell's axes, and its (112) is the (110) face of its parent zincblende"], "other_endings": [], "bonding": "shortest distance across 2.31 Å (S–As, the film's atom first); contacts within 1.17 times their covalent radii and 0.7 Å of both atoms' shortest: S–As 1.0 per nm² at 2.31 Å, S–Al 2.1 per nm² at 2.32–2.48 Å, S–In 2.1 per nm² at 2.57–2.73 Å", "structure": {"cell_A": [[5.855, 0.0, 0.0], [0.0, 16.621, 0.0], [0.0, 0.0, 57.6]], "symbols": "As In Al As As In Al As As In Al As As In Al As As In Al As As In Al As As In Al As As In Al As As In Al As As In Al As As In Al As As In Al As As In Al As As In Al As As In Al As As In Al As As In Al As As In Al As As In Al As As In Al As As In Al As As In Al As S Ti S S Ti S S Ti S S Ti S S Ti S S Ti S S Ti S S Ti S S Ti S S Ti S S Ti S S Ti S S Ti S S Ti S S Ti S S Ti S S Ti S S Ti S S Ti S S Ti S S Ti S S Ti S S Ti S S Ti S S Ti S S Ti S S Ti S S Ti S S Ti S S Ti S S Ti S S Ti S S Ti S S Ti S S Ti S S Ti S S Ti S S Ti S S Ti S S Ti S", "substrate_atoms": 88, "positions_from_the_learned_potential_A": [[4.31, 1.82, 6.92], [5.43, 4.05, 7.69], [5.42, 8.14, 7.73], [4.11, 6.2, 7.1], [1.46, 8.08, 9.25], [2.95, 1.93, 9.2], [2.93, 6.1, 9.25], [1.48, 4.1, 9.44], [4.37, 6.02, 11.29], [5.83, 8.2, 11.42], [5.84, 4.03, 11.42], [4.35, 2.05, 11.46], [1.46, 3.96, 13.38], [2.93, 6.12, 13.47], [2.93, 1.97, 13.47], [1.46, 8.29, 13.56], [4.39, 1.9, 15.46], [5.85, 4.06, 15.55], [0.0, 8.22, 15.55], [4.39, 6.23, 15.64], [1.46, 8.14, 17.54], [2.93, 2.0, 17.63], [2.93, 6.16, 17.63], [1.46, 4.17, 17.72], [4.39, 6.08, 19.62], [0.0, 8.25, 19.71], [5.85, 4.09, 19.71], [4.39, 2.11, 19.79], [1.46, 4.02, 21.69], [2.93, 6.19, 21.78], [2.93, 2.03, 21.78], [1.46, 0.04, 21.87], [4.38, 1.96, 23.78], [5.83, 4.13, 23.83], [0.03, 8.3, 23.89], [4.41, 6.3, 23.96], [1.52, 8.22, 25.9], [2.82, 2.04, 25.88], [2.88, 6.21, 25.89], [1.44, 4.22, 26.02], [4.32, 6.08, 27.87], [5.74, 16.41, 27.82], [5.8, 4.16, 27.95], [4.44, 2.09, 27.94], [4.31, 10.13, 6.92], [5.43, 12.36, 7.69], [5.42, 16.45, 7.73], [4.11, 14.51, 7.1], [1.46, 16.39, 9.25], [2.95, 10.24, 9.2], [2.93, 14.41, 9.25], [1.48, 12.41, 9.44], [4.37, 14.33, 11.29], [5.83, 16.51, 11.42], [5.84, 12.34, 11.42], [4.35, 10.36, 11.46], [1.46, 12.27, 13.38], [2.93, 14.44, 13.47], [2.93, 10.28, 13.47], [1.46, 16.6, 13.56], [4.39, 10.21, 15.46], [5.85, 12.37, 15.55], [0.0, 16.53, 15.55], [4.39, 14.54, 15.64], [1.46, 16.45, 17.54], [2.93, 10.31, 17.63], [2.93, 14.47, 17.63], [1.46, 12.48, 17.72], [4.39, 14.39, 19.62], [0.0, 16.56, 19.71], [5.85, 12.4, 19.71], [4.39, 10.42, 19.79], [1.46, 12.33, 21.69], [2.93, 14.5, 21.78], [2.93, 10.34, 21.78], [1.46, 8.35, 21.87], [4.39, 10.25, 23.76], [0.05, 12.38, 23.91], [5.83, 16.58, 23.82], [4.44, 14.57, 23.89], [1.46, 16.48, 25.78], [3.05, 10.39, 26.02], [2.93, 14.5, 25.8], [1.52, 12.54, 26.09], [4.19, 14.37, 27.85], [5.8, 8.28, 28.02], [0.0, 12.62, 28.06], [4.55, 10.54, 28.13], [4.58, 13.71, 50.68], [5.56, 12.04, 49.24], [3.61, 12.05, 47.81], [4.6, 13.71, 44.87], [5.58, 12.05, 43.44], [3.64, 12.05, 42.01], [4.6, 13.71, 39.04], [5.58, 12.05, 37.6], [3.64, 12.05, 36.17], [4.63, 13.77, 33.27], [5.58, 12.0, 31.96], [3.65, 11.97, 30.54], [4.58, 0.41, 50.68], [5.56, 15.36, 49.24], [3.61, 15.37, 47.81], [4.6, 0.42, 44.87], [5.58, 15.38, 43.44], [3.64, 15.38, 42.01], [4.6, 0.42, 39.04], [5.58, 15.38, 37.6], [3.64, 15.38, 36.17], [4.64, 0.47, 33.05], [5.54, 15.32, 31.72], [3.64, 15.23, 30.34], [1.65, 15.37, 50.68], [2.63, 13.7, 49.24], [0.68, 13.71, 47.81], [1.67, 15.38, 44.87], [2.65, 13.71, 43.44], [0.71, 13.71, 42.01], [1.67, 15.38, 39.04], [2.65, 13.71, 37.6], [0.71, 13.71, 36.17], [1.66, 15.42, 33.15], [2.69, 13.66, 31.89], [0.71, 13.55, 30.25], [4.58, 3.73, 50.68], [5.56, 2.07, 49.24], [3.61, 2.07, 47.81], [4.6, 3.74, 44.87], [5.58, 2.08, 43.44], [3.64, 2.08, 42.01], [4.6, 3.74, 39.04], [5.58, 2.08, 37.6], [3.64, 2.08, 36.17], [4.63, 3.7, 33.0], [5.68, 2.07, 31.62], [3.68, 2.07, 30.12], [1.65, 2.07, 50.68], [2.63, 0.4, 49.24], [0.68, 0.41, 47.81], [1.67, 2.08, 44.87], [2.65, 0.42, 43.44], [0.71, 0.42, 42.01], [1.67, 2.08, 39.04], [2.65, 0.42, 37.6], [0.71, 0.42, 36.17], [1.75, 2.11, 32.95], [2.69, 0.29, 31.68], [0.75, 0.33, 30.18], [4.58, 7.06, 50.68], [5.56, 5.39, 49.24], [3.61, 5.4, 47.81], [4.6, 7.06, 44.87], [5.58, 5.4, 43.44], [3.64, 5.4, 42.01], [4.6, 7.06, 39.04], [5.58, 5.4, 37.6], [3.64, 5.4, 36.17], [4.64, 6.99, 33.27], [5.58, 5.48, 31.71], [3.67, 5.57, 30.25], [1.65, 5.4, 50.68], [2.63, 3.73, 49.24], [0.68, 3.74, 47.81], [1.67, 5.4, 44.87], [2.65, 3.74, 43.44], [0.71, 3.74, 42.01], [1.67, 5.4, 39.04], [2.65, 3.74, 37.6], [0.71, 3.74, 36.17], [1.68, 5.33, 33.11], [2.72, 3.86, 31.59], [0.74, 3.83, 30.09], [4.58, 10.38, 50.68], [5.56, 8.72, 49.24], [3.61, 8.72, 47.81], [4.6, 10.39, 44.87], [5.58, 8.73, 43.44], [3.64, 8.73, 42.01], [4.6, 10.39, 39.04], [5.58, 8.73, 37.6], [3.64, 8.73, 36.17], [4.64, 10.39, 33.42], [5.6, 8.76, 31.97], [3.66, 8.8, 30.52], [1.65, 8.72, 50.68], [2.63, 7.05, 49.24], [0.68, 7.06, 47.81], [1.67, 8.73, 44.87], [2.65, 7.06, 43.44], [0.71, 7.06, 42.01], [1.67, 8.73, 39.04], [2.65, 7.06, 37.6], [0.71, 7.06, 36.17], [1.7, 8.66, 33.38], [2.7, 7.11, 31.87], [0.75, 7.2, 30.33], [1.65, 12.05, 50.68], [2.63, 10.38, 49.24], [0.68, 10.38, 47.81], [1.67, 12.05, 44.87], [2.65, 10.39, 43.44], [0.71, 10.39, 42.01], [1.67, 12.05, 39.04], [2.65, 10.39, 37.6], [0.71, 10.39, 36.17], [1.68, 12.1, 33.37], [2.69, 10.38, 32.04], [0.76, 10.38, 30.54]], "relaxed_positions_A": [[4.31, 1.82, 6.92], [5.43, 4.05, 7.69], [5.42, 8.14, 7.73], [4.11, 6.2, 7.1], [1.46, 8.08, 9.25], [2.95, 1.93, 9.2], [2.93, 6.1, 9.25], [1.48, 4.1, 9.44], [4.37, 6.02, 11.29], [5.83, 8.2, 11.42], [5.84, 4.03, 11.42], [4.35, 2.05, 11.46], [1.46, 3.96, 13.38], [2.93, 6.12, 13.47], [2.93, 1.97, 13.47], [1.46, 8.29, 13.56], [4.39, 1.9, 15.46], [5.85, 4.06, 15.55], [0.0, 8.22, 15.55], [4.39, 6.23, 15.64], [1.46, 8.14, 17.54], [2.93, 2.0, 17.63], [2.93, 6.16, 17.63], [1.46, 4.17, 17.72], [4.39, 6.08, 19.62], [0.0, 8.25, 19.71], [5.85, 4.09, 19.71], [4.39, 2.11, 19.79], [1.46, 4.02, 21.69], [2.93, 6.19, 21.78], [2.93, 2.03, 21.78], [1.46, 0.04, 21.87], [4.38, 1.96, 23.79], [5.84, 4.12, 23.85], [0.03, 8.31, 23.89], [4.42, 6.3, 23.92], [1.54, 8.22, 25.87], [2.81, 2.06, 25.89], [2.92, 6.21, 25.86], [1.44, 4.24, 26.04], [4.3, 6.09, 27.84], [5.74, 16.43, 27.83], [5.8, 4.2, 27.98], [4.46, 2.12, 27.95], [4.31, 10.13, 6.92], [5.43, 12.36, 7.69], [5.42, 16.45, 7.73], [4.11, 14.51, 7.1], [1.46, 16.39, 9.25], [2.95, 10.24, 9.2], [2.93, 14.41, 9.25], [1.48, 12.41, 9.44], [4.37, 14.33, 11.29], [5.83, 16.51, 11.42], [5.84, 12.34, 11.42], [4.35, 10.36, 11.46], [1.46, 12.27, 13.38], [2.93, 14.44, 13.47], [2.93, 10.28, 13.47], [1.46, 16.6, 13.56], [4.39, 10.21, 15.46], [5.85, 12.37, 15.55], [0.0, 16.53, 15.55], [4.39, 14.54, 15.64], [1.46, 16.45, 17.54], [2.93, 10.31, 17.63], [2.93, 14.47, 17.63], [1.46, 12.48, 17.72], [4.39, 14.39, 19.62], [0.0, 16.56, 19.71], [5.85, 12.4, 19.71], [4.39, 10.42, 19.79], [1.46, 12.33, 21.69], [2.93, 14.5, 21.78], [2.93, 10.34, 21.78], [1.46, 8.35, 21.87], [4.38, 10.26, 23.78], [0.04, 12.37, 23.92], [5.83, 16.58, 23.83], [4.44, 14.57, 23.88], [1.47, 16.48, 25.78], [3.06, 10.39, 26.07], [2.94, 14.48, 25.8], [1.51, 12.53, 26.1], [4.2, 14.39, 27.84], [5.81, 8.21, 27.98], [-0.01, 12.62, 28.07], [4.61, 10.5, 28.16], [4.56, 13.7, 50.68], [5.54, 12.03, 49.25], [3.59, 12.04, 47.82], [4.59, 13.7, 44.88], [5.57, 12.04, 43.45], [3.62, 12.04, 42.01], [4.59, 13.7, 39.05], [5.57, 12.04, 37.61], [3.62, 12.04, 36.18], [4.62, 13.75, 33.3], [5.59, 11.99, 32.0], [3.63, 11.95, 30.56], [4.56, 0.4, 50.68], [5.54, 15.35, 49.25], [3.59, 15.36, 47.82], [4.59, 0.41, 44.88], [5.57, 15.37, 43.45], [3.62, 15.37, 42.01], [4.59, 0.41, 39.05], [5.57, 15.37, 37.61], [3.62, 15.37, 36.18], [4.62, 0.46, 33.07], [5.51, 15.3, 31.76], [3.63, 15.21, 30.37], [1.63, 15.36, 50.68], [2.61, 13.69, 49.25], [0.67, 13.7, 47.82], [1.66, 15.37, 44.88], [2.64, 13.7, 43.45], [0.69, 13.7, 42.01], [1.66, 15.37, 39.05], [2.64, 13.7, 37.61], [0.69, 13.7, 36.18], [1.64, 15.4, 33.17], [2.69, 13.63, 31.9], [0.71, 13.52, 30.28], [4.56, 3.72, 50.68], [5.54, 2.06, 49.25], [3.59, 2.06, 47.82], [4.59, 3.73, 44.88], [5.57, 2.07, 43.45], [3.62, 2.07, 42.01], [4.59, 3.73, 39.05], [5.57, 2.07, 37.61], [3.62, 2.07, 36.18], [4.62, 3.68, 33.06], [5.62, 2.07, 31.65], [3.68, 2.07, 30.12], [1.63, 2.06, 50.68], [2.61, 0.39, 49.25], [0.67, 0.4, 47.82], [1.66, 2.07, 44.88], [2.64, 0.41, 43.45], [0.69, 0.41, 42.01], [1.66, 2.07, 39.05], [2.64, 0.41, 37.61], [0.69, 0.41, 36.18], [1.73, 2.09, 32.94], [2.67, 0.25, 31.68], [0.73, 0.31, 30.21], [4.56, 7.05, 50.68], [5.54, 5.38, 49.25], [3.59, 5.39, 47.82], [4.59, 7.05, 44.88], [5.57, 5.39, 43.45], [3.62, 5.39, 42.01], [4.59, 7.05, 39.05], [5.57, 5.39, 37.61], [3.62, 5.39, 36.18], [4.63, 7.0, 33.34], [5.53, 5.48, 31.78], [3.65, 5.57, 30.36], [1.63, 5.39, 50.68], [2.61, 3.72, 49.25], [0.67, 3.73, 47.82], [1.66, 5.39, 44.88], [2.64, 3.73, 43.45], [0.69, 3.73, 42.01], [1.66, 5.39, 39.05], [2.64, 3.73, 37.61], [0.69, 3.73, 36.18], [1.65, 5.33, 33.17], [2.72, 3.89, 31.65], [0.73, 3.85, 30.14], [4.56, 10.37, 50.68], [5.54, 8.71, 49.25], [3.59, 8.71, 47.82], [4.59, 10.38, 44.88], [5.57, 8.72, 43.45], [3.62, 8.72, 42.01], [4.59, 10.38, 39.05], [5.57, 8.72, 37.61], [3.62, 8.72, 36.18], [4.63, 10.39, 33.46], [5.6, 8.76, 32.04], [3.65, 8.8, 30.57], [1.63, 8.71, 50.68], [2.61, 7.04, 49.25], [0.67, 7.05, 47.82], [1.66, 8.72, 44.88], [2.64, 7.06, 43.45], [0.69, 7.06, 42.01], [1.66, 8.72, 39.05], [2.64, 7.06, 37.61], [0.69, 7.06, 36.18], [1.68, 8.67, 33.44], [2.69, 7.1, 31.92], [0.74, 7.21, 30.39], [1.63, 12.04, 50.68], [2.61, 10.37, 49.25], [0.67, 10.37, 47.82], [1.66, 12.04, 44.88], [2.64, 10.38, 43.45], [0.69, 10.38, 42.01], [1.66, 12.04, 39.05], [2.64, 10.38, 37.61], [0.69, 10.38, 36.18], [1.66, 12.1, 33.41], [2.68, 10.37, 32.07], [0.75, 10.36, 30.59]], "largest_force_eV_per_A": 0.046}, "notes_on_the_results": {"warnings": ["The joined cell has next to no gap in r²SCAN, so the offsets depend on how the states there are filled."]}, "run_times": ["structure search with the learned potential PET-MAD and D3 (208 atoms): 283 s on 16 vCPUs (AMD EPYC).", "r²SCAN+rVV10 potentials and edges of a bulk crystal in our DFT code, 2 runs (3 to 4 atoms): 4 to 9 s each on 16 vCPUs (AMD EPYC, Intel Xeon).", "HSE06 band edges of a bulk crystal in our DFT code, 2 runs (3 to 4 atoms): 7 to 12 s each on 16 vCPUs (AMD EPYC, Intel Xeon).", "r²SCAN+rVV10 relaxation of a slab in our DFT code, 3 runs (88 to 208 atoms): 245 to 1,937 s each on 16 vCPUs (Intel Xeon).", "r²SCAN+rVV10 single point of a slab in our DFT code, 3 runs (88 to 208 atoms): 85 to 427 s each on 16 vCPUs (Intel Xeon)."]}